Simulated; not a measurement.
{"formula": "Ba2CrN3", "space_group": "Cmcm", "property": "magnetic ground state among collinear orders", "method": {"name": "r²SCAN", "program": "dft", "known_error": "On metals of V to Ni other than oxides and halides in our tests, it told rightly whether a magnet has a net moment or is an antiferromagnet in 82 of 96, made strong magnets' net moments 14% too large on average, and gave moments to 13 of 22 that have no magnetic order. Its competing phases and elements may have used any of our builds. Put on one zero, their energies agreed within 0.13 meV per atom in nine of ten, but about one magnetic run in fifty ended in another state."}, "notes": ["The moments are spins alone, and a site's is that within a sphere whose radius is about 0.4 of its atom's shortest bond.", "A label such as N2 counts that element's sites, in the structure's order.", "Plain r²SCAN's moments in the antiferromagnetic metals that we tested were about right where the measured ones are large, but 1 to 2 μB too high where those are about 2 μB or less. Plain r²SCAN also gives moments, small or large, to many metals that have no magnetic order."], "caution": "Some of these results are doubtful; see the notes after them.", "structure": {"cell": {"a": 12.16, "b": 6.368, "c": 5.757}, "sites": [["Ba", "8g", 0.1463, 0.261, 0.25], ["Cr", "4c", 0, 0.822, 0.25], ["N", "4a", 0, 0, 0], ["N", "8g", 0.1237, 0.6878, 0.25]], "relaxed_in": "r²SCAN", "starting_structure": "a guess, made by putting other elements into another crystal's structure, and relaxing or resizing it with learned potentials"}, "values": {"magnetic_order": "antiferromagnetic", "kind_of_order_is_decided_in_this_method": true, "net_moment_μB_per_formula_unit": 0.0, "site_moments_μB": {"Cr": [0.45, -0.45], "N2": [0.04, -0.04]}, "list_of_orders": [{"order": "the ground state's order (spins opposed in all of the Cr–Cr pairs at 3.64 Å, all at 5.05 Å, all at 6.76 Å and none at 6.83 Å)", "energy_meV_per_magnetic_atom": -0.9}, {"order": "parallel spins (0.2 μB on Cr)", "energy_meV_per_magnetic_atom": 0}, {"order": "spins opposed in none of the Cr–Cr pairs at 3.64 Å, none at 5.05 Å, all at 6.76 Å and all at 6.83 Å (0.2 μB on Cr)", "energy_meV_per_magnetic_atom": 0.1}, {"order": "spins opposed in all of the Cr–Cr pairs at 3.64 Å, all at 5.05 Å, none at 6.76 Å and all at 6.83 Å (0.3 μB on Cr)", "energy_meV_per_magnetic_atom": 1.8}]}, "ground_state": {"method": "r²SCAN", "program": "dft", "energy_above_hull_meV_per_atom": 97}, "notes_on_the_results": {"notes": ["By their coarse meshes of k-points, the list's energies can be several meV off.", "The crystal lies 97 meV per atom above another structure of this formula, one built by analogy with a form of Sr₂CrN₃, in space group P-1.", "Spins are opposed in all of the Cr–Cr pairs at 3.66 Å and in all at 5.01 Å. The spins form alternating (001) layers, 2.9 Å apart. The pairs that N bridges at over 140° are Cr–N–Cr at 3.66 Å (180°), all opposed. DFT often gives a metal weak moments that the real one lacks, so this one's may not be real.", "This is the lowest state found from 15 collinear starts. The list's distances and energies, per Cr, are from rougher runs with fewer k-points, on the structure relaxed from parallel spins. With the two compared states relaxed and with the full k-points, this state lies 9.0 meV per Cr below parallel spins. The list leaves out further states, from +2.4 up.", "Without a U, r²SCAN may turn an insulating nitride with moments into a metal: in our tests HSE06 opened a gap of over 0.3 eV in 12 of 40 such metals."]}}